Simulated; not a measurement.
{"series": "Local modes of B_Si–P_Si in β-Si₃N₄, by charge", "what_changes": "the charge", "about": "These values are gathered from the members' own records, and the series may have further members that aren't given here. A pair of members is compared in the methods that have both. The methods disagree on it if two put it in opposite orders, each by more than any stated margin, and it's otherwise too close to tell if one is within that margin. Signs are counted likewise. A percentage is null where the mean size is within the margin. Agreement between methods doesn't show that they're right.", "quantities": [{"quantity": "the harmonic wavenumber of the highest local vibrational mode of the defect's light atoms and their neighbours, in cm⁻¹", "methods_and_checks": ["Plane-wave PAW DFT in VASP, by finite displacements, in cells of 64 to 224 sites. Each method relaxes the defect itself, on one fixed lattice. A mode counts as local only outside the host's phonon bands, so a defect with none may still vibrate faster than one whose mode lies in a gap between them. Another method's value is for the mode that is highest in r²SCAN, though it may not be that method's own highest. It's r²SCAN's value times their ratio, which may be from a smaller cell or fewer k-points. A small v is a vacancy. For modes of heavier atoms, r²SCAN passed a check against 45 measured lines in semiconductors, with none in an oxide. It found no mode for one. Its harmonic values of the rest were 2.0% off on average and 9% at worst, and its changes between defects in one host were 8% off, with the right sign in 269 of the 270 that were over 3%. HSE06 was about 2% off, and PBEsol and RPBE 3 to 4% too low."], "members": [{"member": "0", "note": "In r²SCAN it lies in the gap between the host's phonon bands, from 735 to 854 cm⁻¹. It's mostly a motion of the atoms about the light ones.", "r²SCAN": 832.0, "HSE06": 837.0, "RPBE": 835.0}, {"member": "+1", "note": "In r²SCAN it lies in the gap between the host's phonon bands, from 735 to 854 cm⁻¹. It's mostly a motion of the atoms about the light ones.", "r²SCAN": 818.0, "HSE06": 823.0, "PBEsol": 818.0, "RPBE": 823.0}], "agreement": {"margin": 10.0, "all methods": {"on_each_member's_sign": {"agree": 2, "disagree": 0}, "on_each_pair's_order": {"agree": 1, "disagree": 0}}, "HSE06 against r²SCAN": {"on_each_member's_sign": {"agree": 2, "disagree": 0}, "on_each_pair's_order": {"agree": 1, "disagree": 0}, "mean_difference": 5.0, "mean_absolute_difference_as_percent_of_the_mean_size": 0.6, "mean_absolute_difference_in_changes_between_members_as_percent_of_their_mean_size": 0.0}, "RPBE against r²SCAN": {"on_each_member's_sign": {"agree": 2, "disagree": 0}, "on_each_pair's_order": {"agree": 1, "disagree": 0}, "mean_difference": 4.0, "mean_absolute_difference_as_percent_of_the_mean_size": 0.5, "mean_absolute_difference_in_changes_between_members_as_percent_of_their_mean_size": 14.3}}}]}